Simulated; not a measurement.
{"series": "The cleavage of fcc crystals on (1 1 1), with Au on their sites, 1 in 4 cells", "what_changes": "the crystal", "about": "These values are gathered from the members' own records, and the series may have further members that aren't given here. A pair of members is compared in the methods that have both. The methods disagree on it if two put it in opposite orders, each by more than any stated margin, and it's otherwise too close to tell if one is within that margin. Signs are counted likewise. A percentage is null where the mean size is within the margin. Agreement between methods doesn't show that they're right.", "quantities": [{"quantity": "the change in the relaxed work of separation, in eV for each guest", "methods_and_checks": ["The work of separation is the energy to part the crystal at a cut, per unit area, and so is the sum of the two new faces' energies. The rigid one moves the two sides apart with no atom relaxed, and the traction is its slope with the opening. The relaxed work's change for each guest is the guest's energy on the new face less that in the crystal, which is the segregation energy in Rice and Wang's theory of embrittlement. A negative one weakens the crystal. The number of guests is fixed, as in a fast fracture, and every cell is neutral. r²SCAN relaxed a member in VASP 6.6.1 (a patched build), and any other functional is a single point on its structures, strained to its own lattice but for HSE06 and r²SCAN+rVV10. On the cases calculated so far, the main method missed its check against published measurements, most of them taken from abstracts or at second hand: against solutes' measured enthalpies of segregation to elements' surfaces, the sign was right in 63 of 69. The size was off by 85% (0.33 eV) at the median of 30, and typically 1.7 times the measured one, and the order was right in 87% of the pairs whose measurements differ by over 30%."], "members": [{"member": "Al", "r2SCAN": -0.28, "PBEsol": -0.17, "RPBE": -0.27, "r2SCAN+rVV10": -0.22}, {"member": "Cu", "r2SCAN": -0.61, "PBEsol": -0.55, "RPBE": -0.49, "r2SCAN+rVV10": -0.59}, {"member": "Rh", "note": "From either of two starts, a single point for PBEsol's value kept under half the moments of the state that it repeats, so it may be another magnetic state's. From either of two starts, a single point for RPBE's value kept under half the moments of the state that it repeats, so it may be another magnetic state's. r²SCAN gave the host's atoms at the faces moments of up to 0.69 μB, though the crystal isn't a magnet. It tends to overstate metals' magnetism.", "r2SCAN": -1.09, "PBEsol": -1.08, "RPBE": -1.05, "r2SCAN+rVV10": -1.09}, {"member": "Ir", "r2SCAN": -1.45, "PBEsol": -1.38, "RPBE": -1.4, "r2SCAN+rVV10": -1.45}], "agreement": {"margin": 0.03, "all methods": {"on_each_member's_sign": {"agree": 4, "disagree": 0}, "on_each_pair's_order": {"agree": 6, "disagree": 0}}, "PBEsol against r2SCAN": {"on_each_member's_sign": {"agree": 4, "disagree": 0}, "on_each_pair's_order": {"agree": 6, "disagree": 0}, "mean_difference": 0.0625, "mean_absolute_difference_as_percent_of_the_mean_size": 7.3, "mean_absolute_difference_in_changes_between_members_as_percent_of_their_mean_size": 7.8}, "RPBE against r2SCAN": {"on_each_member's_sign": {"agree": 4, "disagree": 0}, "on_each_pair's_order": {"agree": 6, "disagree": 0}, "mean_difference": 0.055, "mean_absolute_difference_as_percent_of_the_mean_size": 6.4, "mean_absolute_difference_in_changes_between_members_as_percent_of_their_mean_size": 8.5}, "r2SCAN+rVV10 against r2SCAN": {"on_each_member's_sign": {"agree": 4, "disagree": 0}, "on_each_pair's_order": {"agree": 6, "disagree": 0}, "mean_difference": 0.02, "mean_absolute_difference_as_percent_of_the_mean_size": 2.3, "mean_absolute_difference_in_changes_between_members_as_percent_of_their_mean_size": 5.0}}}, {"quantity": "the change in the peak of the rigid traction, in per cent", "methods_and_checks": ["The work of separation is the energy to part the crystal at a cut, per unit area, and so is the sum of the two new faces' energies. The rigid one moves the two sides apart with no atom relaxed, and the traction is its slope with the opening. The relaxed work's change for each guest is the guest's energy on the new face less that in the crystal, which is the segregation energy in Rice and Wang's theory of embrittlement. A negative one weakens the crystal. The number of guests is fixed, as in a fast fracture, and every cell is neutral. r²SCAN relaxed a member in VASP 6.6.1 (a patched build), and any other functional is a single point on its structures, strained to its own lattice but for HSE06 and r²SCAN+rVV10. On the cases calculated so far, the main method missed its check against published measurements, most of them taken from abstracts or at second hand: against solutes' measured enthalpies of segregation to elements' surfaces, the sign was right in 63 of 69. The size was off by 85% (0.33 eV) at the median of 30, and typically 1.7 times the measured one, and the order was right in 87% of the pairs whose measurements differ by over 30%."], "members": [{"member": "Al", "r2SCAN": -7.0, "PBEsol": -1.2, "RPBE": -6.5, "r2SCAN+rVV10": -5.7}, {"member": "Cu", "r2SCAN": -12.2, "PBEsol": -8.9, "RPBE": -10.5, "r2SCAN+rVV10": -10.6}, {"member": "Rh", "note": "From either of two starts, a single point for PBEsol's value kept under half the moments of the state that it repeats, so it may be another magnetic state's. From either of two starts, a single point for RPBE's value kept under half the moments of the state that it repeats, so it may be another magnetic state's. r²SCAN gave the host's atoms at the faces moments of up to 0.69 μB, though the crystal isn't a magnet. It tends to overstate metals' magnetism.", "r2SCAN": -12.9, "PBEsol": -11.7, "RPBE": -13.8, "r2SCAN+rVV10": -12.0}, {"member": "Ir", "r2SCAN": -15.9, "PBEsol": -14.1, "RPBE": -16.3, "r2SCAN+rVV10": -14.8}], "agreement": {"margin": 1.0, "all methods": {"on_each_member's_sign": {"agree": 4, "disagree": 0}, "on_each_pair's_order": {"agree": 5, "disagree": 0, "too_close_to_tell": 1}}, "PBEsol against r2SCAN": {"on_each_member's_sign": {"agree": 4, "disagree": 0}, "on_each_pair's_order": {"agree": 5, "disagree": 0, "too_close_to_tell": 1}, "mean_difference": 3.03, "mean_absolute_difference_as_percent_of_the_mean_size": 25.2, "mean_absolute_difference_in_changes_between_members_as_percent_of_their_mean_size": 55.8}, "RPBE against r2SCAN": {"on_each_member's_sign": {"agree": 4, "disagree": 0}, "on_each_pair's_order": {"agree": 5, "disagree": 0, "too_close_to_tell": 1}, "mean_difference": 0.225, "mean_absolute_difference_as_percent_of_the_mean_size": 7.3, "mean_absolute_difference_in_changes_between_members_as_percent_of_their_mean_size": 31.8}, "r2SCAN+rVV10 against r2SCAN": {"on_each_member's_sign": {"agree": 4, "disagree": 0}, "on_each_pair's_order": {"agree": 5, "disagree": 0, "too_close_to_tell": 1}, "mean_difference": 1.22, "mean_absolute_difference_as_percent_of_the_mean_size": 10.2, "mean_absolute_difference_in_changes_between_members_as_percent_of_their_mean_size": 8.4}}}]}